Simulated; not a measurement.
{"material": "F-43m BP(111)B on Fm-3m CaF₂(111)", "family": "junctions of semiconductors and insulators", "design": {"substrate": "CaF2", "film": "BP", "fit": 1}, "method": "One abrupt interface between two stoichiometric slabs in vacuum, at 0 K, with the film strained to the substrate. Indices are on the axes of each space group's standard setting. Each crystal was relaxed beforehand in r²SCAN+rVV10 in VASP. The learned potential PET-MAD ranked its faces and endings, and with D3 chose the arrangement, and but for magnetic metals and some other magnets set the film's thinning and inner displacements and each slab's far face, which DFT holds as they are. r²SCAN+rVV10 in our DFT code (PAW, 480 eV, dipole correction) relaxed up to 6 Å on each side of the interface, and the same atoms of each slab alone, for up to three pairs of endings. The values are those of the pair with the highest work of separation less the cost of its two cuts, which is the potential's less what the bare slabs gain in DFT. Band edges are those of the unstrained bulk crystals in HSE06, plus any spin–orbit shift from r²SCAN in VASP, lined up by the atoms' potentials in each slab's middle, and followed to the interface along any field there.", "check_against_measurements": {"summary": "The valence offsets were compared with published measurements on 103 pairs, whatever face was measured, and the conduction offsets on 40, many of them derived from measured gaps. They were 0.91 and 0.93 eV off (root mean square). Half of the valence offsets were within 0.38 eV, but 19 missed by over 1 eV, and the worst by 3.9 eV. Sorted afterwards, those with a face that is said to be made neutral by a partly filled plane, or with a warning of a field, did no better than predicting no change, and those with a gap of over 6 eV were about 1.2 eV off. The work and the dipole are unchecked. About a fifth of the library was added after this comparison: most of its magnets, ordered alloys and semimetals, every crystal of over 24 atoms, and those with Pr, Nd or a noble gas.", "properties": {"valence offset": {"bar": "missed, with a mean error in a change of 0.92 eV, against a bar of 0.35 and 1.76 for predicting no change", "least_change_taken_as_resolved": "0.95 eV"}, "conduction offset": {"bar": "missed, with a mean error in a change of 0.70 eV, against a bar of 0.35 and 1.42 for predicting no change", "least_change_taken_as_resolved": "0.95 eV"}}}, "known_limit": "Our DFT code often warns that a k-mesh, which is shifted off Γ, lacks the crystal's symmetry. For 107 bulk crystals with that warning, the HSE06 gaps were within 0.1 eV of VASP's. Its effect on the slabs is untested.", "warnings": ["Nothing tests how far the two crystals would react in time, or whether this interface could be grown. Other faces, endings or oxygen contents can give very different values."], "caution": "Some of these results are doubtful; see the notes after them.", "substrate": {"formula": "CaF2", "space_group": "Fm-3m", "lattice_lengths_A": [5.427, 5.427, 5.427], "face": "(111)", "cells_in_the_ending": 1, "outer_planes_before_relaxing": "F, Ca at 0.8 Å, F at 1.6 Å", "on_the_relaxed_bare_face": "each element's outermost atom lies at a depth of 0.0 Å for F and 0.8 Å for Ca", "hse06_gap_eV": 9.49, "r2scan_rvv10_gap_without_spin_orbit_coupling_eV": 7.94, "spin_orbit_coupling_included": false, "bare_ionisation_energy_eV": 9.65, "bare_electron_affinity_eV": 0.16}, "film": {"formula": "BP", "space_group": "F-43m", "lattice_lengths_A": [4.527, 4.527, 4.527], "face": "(111)B", "cells_in_the_ending": 4, "outer_planes_before_relaxing": "B, P₄ at 2.0 Å, B₄ at 2.6 Å", "on_the_relaxed_bare_face": "each element's outermost atom lies at a depth of 0.0 Å for B and 0.6 Å for P", "note": "The lattice lengths are the unstrained crystal's, and the bare levels the strained film's.", "hse06_gap_eV": 1.95, "r2scan_rvv10_gap_without_spin_orbit_coupling_eV": 1.38, "spin_orbit_coupling_included": false, "bare_ionisation_energy_eV": 6.03, "bare_electron_affinity_eV": 4.08}, "fit": "4 cells of BP(111)B on 3 of CaF₂(111), with [1-10] along [1-21], in 38.3 Å² and 126 atoms; the film is strained by +3.8% and +3.8% in the plane and −0.8% along its normal", "values": {"valence_offset_eV": 5.67, "conduction_offset_eV": -1.88, "work_of_separation_J_per_m2": 0.39, "shortest_distance_across_A": 1.49, "interface_dipole_eV": 2.04, "alignment": "straddling (type I), with the lower conduction edge in BP and the higher valence edge in BP"}, "standard_errors": {}, "definitions": {"valence_offset_eV": "The film's valence edge less the substrate's.", "conduction_offset_eV": "The film's conduction edge less the substrate's.", "work_of_separation_J_per_m2": "The energy to part the interface into two relaxed slabs, with the film still strained.", "shortest_distance_across_A": "The shortest distance between an atom of the substrate and one of the film.", "interface_dipole_eV": "How far joining raises the film's levels against the substrate's, from where a common vacuum level puts them."}, "search": ["the learned potential PET-MAD, with D3's dispersion, relaxed 32 placings of 2 pairs of endings, and has a work of separation of 0.55 J/m² for this one", "CaF₂ ends, before relaxing and in one cell of its face, in F, Ca at 0.8 Å, F at 1.6 Å", "BP(111)B is made neutral by a partly filled outer plane, and ends, before relaxing and in 4 cells of its face, in B, P₄ at 2.0 Å, B₄ at 2.6 Å"], "other_endings": ["in the same DFT with BP ending in P₃, B₄ at 0.7 Å, P₄ at 2.6 Å, which ranks 0.16 J/m² behind: valence offset +5.32 eV, conduction offset −2.22 eV, dipole +2.35 eV and work of separation 0.27 J/m², with a bare ionisation energy of 6.68 eV for BP and P–F nearest across (its joined cell's furthest atom, of F, moved 1.74 Å; less sure, for a field in a slab, states deep in a bare slab's gap and a rearranged joined cell)"], "bonding": "shortest distance across 1.49 Å (B–F, the film's atom first); contacts within 1.17 times their covalent radii and 0.7 Å of both atoms' shortest: B–F 2.6 per nm² at 1.49 Å", "structure": {"cell_A": [[0.0, 6.647, 0.0], [-5.756, -3.323, 0.0], [0.0, 0.0, 56.0]], "symbols": "F Ca F F Ca F F Ca F F Ca F F Ca F F Ca F F Ca F F Ca F F Ca F F Ca F F Ca F F Ca F F Ca F F Ca F F Ca F F Ca F F Ca F F Ca F B B B P P P P B B B B P P P P B B B B P P P P B B B B P P P P B B B B P P P P B B B B P P P P B B B B P P P P B B B B P P P P B B B B P P P P B", "substrate_atoms": 54, "positions_from_the_learned_potential_A": [[-3.83, 0.0, 7.43], [-1.92, 1.11, 8.24], [-3.83, 2.22, 9.03], [-1.92, 1.11, 10.57], [-3.84, 2.21, 11.36], [-3.84, -0.0, 12.15], [-3.84, 2.22, 13.72], [-3.84, 0.0, 14.5], [-1.92, 1.11, 15.28], [-3.84, 0.0, 16.85], [-1.92, 1.11, 17.63], [-3.84, 2.22, 18.42], [-1.92, 1.11, 20.01], [-3.84, 2.22, 20.74], [-3.83, 0.07, 21.6], [-3.86, 2.38, 23.18], [-3.85, 0.13, 23.87], [-1.92, 1.11, 24.43], [-5.75, 3.33, 7.43], [-3.84, 4.43, 8.24], [-5.75, -1.11, 9.03], [-3.84, 4.43, 10.57], [-0.0, 2.21, 11.36], [-5.76, 3.32, 12.15], [-5.76, -1.11, 13.72], [0.0, 0.0, 14.5], [-3.84, 4.43, 15.28], [0.0, 0.0, 16.85], [-3.84, 4.43, 17.63], [-5.76, -1.11, 18.42], [-3.84, -2.22, 20.05], [-5.75, -1.11, 20.73], [-0.07, -0.03, 21.6], [-5.6, -1.18, 23.18], [-0.11, 6.57, 23.87], [-3.84, 4.4, 25.05], [-1.91, 3.33, 7.43], [-5.75, 1.11, 8.24], [-1.91, 5.54, 9.03], [-5.76, 1.11, 10.57], [-1.92, -1.11, 11.36], [-1.92, 3.32, 12.15], [-1.92, 5.54, 13.72], [-1.92, 3.32, 14.5], [-5.76, 1.11, 15.28], [-1.92, 3.32, 16.85], [-5.76, 1.11, 17.63], [-1.92, 5.54, 18.42], [-0.0, 4.43, 20.02], [-1.93, -1.11, 20.73], [-1.86, 3.28, 21.6], [-2.06, 5.44, 23.19], [-1.8, 3.27, 23.87], [-0.0, 4.43, 24.66], [-4.77, -0.67, 48.57], [-4.77, 2.78, 48.57], [-2.0, 4.38, 48.57], [-2.88, 2.7, 48.4], [-2.87, -0.58, 48.41], [-0.04, 1.05, 48.41], [-0.01, 4.38, 48.35], [-2.88, -0.61, 46.36], [-2.88, 2.71, 46.36], [-0.01, 4.37, 46.31], [-0.01, 1.05, 46.36], [-0.97, 2.71, 45.73], [-0.97, 6.04, 45.73], [-3.84, 4.37, 45.72], [-3.84, 1.05, 45.73], [-0.96, 6.03, 43.76], [-0.96, 2.71, 43.76], [-3.84, 1.05, 43.76], [-3.84, 4.37, 43.76], [-4.8, -0.61, 43.13], [-4.8, 2.71, 43.13], [-1.92, 4.37, 43.13], [-1.92, 1.05, 43.13], [-4.8, 2.71, 41.17], [-4.8, -0.61, 41.17], [-1.92, 1.05, 41.17], [-1.92, 4.37, 41.17], [-2.88, -0.61, 40.54], [-2.88, 2.71, 40.54], [-0.0, 4.37, 40.54], [-0.0, 1.05, 40.54], [-2.88, 2.71, 38.58], [-2.88, -0.61, 38.58], [-0.0, 1.05, 38.58], [-0.0, 4.37, 38.58], [-0.96, 6.04, 37.95], [-0.96, 2.71, 37.95], [-3.84, 1.05, 37.95], [-3.84, 4.37, 37.95], [-0.96, 2.71, 35.99], [-0.96, 6.03, 35.99], [-3.84, 4.37, 35.99], [-3.84, 1.05, 35.99], [-4.8, 2.71, 35.36], [-4.8, -0.61, 35.36], [-1.92, 1.05, 35.36], [-1.92, 4.37, 35.36], [-4.8, -0.61, 33.39], [-4.8, 2.71, 33.39], [-1.92, 4.37, 33.39], [-1.92, 1.05, 33.39], [-2.88, 2.71, 32.76], [-2.88, -0.61, 32.76], [-0.0, 1.05, 32.76], [-0.0, 4.37, 32.76], [-2.87, -0.59, 30.81], [-2.87, 2.7, 30.81], [-0.0, 4.38, 30.77], [-0.02, 1.05, 30.81], [-0.96, 2.72, 30.13], [-0.96, 6.03, 30.12], [-3.84, 4.38, 30.33], [-3.85, 1.06, 30.13], [-1.0, -0.55, 28.11], [-0.99, 2.66, 28.11], [-3.77, 1.06, 28.11], [-3.84, 4.38, 28.47], [-4.74, -0.7, 27.55], [-4.75, 2.82, 27.55], [-2.03, 4.38, 27.55], [-1.92, 1.06, 27.51], [-3.84, 4.38, 26.52]], "relaxed_positions_A": [[-3.83, 0.0, 7.43], [-1.92, 1.11, 8.24], [-3.83, 2.22, 9.03], [-1.92, 1.11, 10.57], [-3.84, 2.21, 11.36], [-3.84, -0.0, 12.15], [-3.84, 2.22, 13.72], [-3.84, 0.0, 14.5], [-1.92, 1.11, 15.28], [-3.84, 0.0, 16.85], [-1.92, 1.11, 17.63], [-3.84, 2.22, 18.42], [-1.92, 1.11, 19.96], [-3.84, 2.23, 20.76], [-3.83, 0.06, 21.54], [-3.89, 2.38, 23.1], [-3.85, 0.11, 23.86], [-1.92, 1.11, 24.09], [-5.75, 3.33, 7.43], [-3.84, 4.43, 8.24], [-5.75, -1.11, 9.03], [-3.84, 4.43, 10.57], [-0.0, 2.21, 11.36], [-5.76, 3.32, 12.15], [-5.76, -1.11, 13.72], [0.0, 0.0, 14.5], [-3.84, 4.43, 15.28], [0.0, 0.0, 16.85], [-3.84, 4.43, 17.63], [-5.76, -1.11, 18.42], [-3.84, -2.22, 20.0], [-5.74, -1.12, 20.76], [-0.06, -0.03, 21.54], [-5.58, -1.16, 23.1], [-0.09, 6.57, 23.86], [-3.84, 4.41, 24.87], [-1.91, 3.33, 7.43], [-5.75, 1.11, 8.24], [-1.91, 5.54, 9.03], [-5.76, 1.11, 10.57], [-1.92, -1.11, 11.36], [-1.92, 3.32, 12.15], [-1.92, 5.54, 13.72], [-1.92, 3.32, 14.5], [-5.76, 1.11, 15.28], [-1.92, 3.32, 16.85], [-5.76, 1.11, 17.63], [-1.92, 5.54, 18.42], [0.0, 4.43, 19.98], [-1.93, -1.11, 20.76], [-1.87, 3.28, 21.54], [-2.05, 5.4, 23.1], [-1.81, 3.28, 23.86], [-0.0, 4.43, 24.57], [-4.77, -0.66, 48.38], [-4.77, 2.8, 48.38], [-2.0, 4.4, 48.38], [-2.87, 2.71, 48.21], [-2.87, -0.56, 48.22], [-0.04, 1.07, 48.22], [-0.01, 4.39, 48.16], [-2.88, -0.59, 46.17], [-2.88, 2.72, 46.17], [-0.0, 4.39, 46.12], [-0.01, 1.06, 46.17], [-0.96, 2.72, 45.54], [-0.97, 6.06, 45.53], [-3.84, 4.39, 45.53], [-3.83, 1.07, 45.54], [-0.96, 6.05, 43.57], [-0.96, 2.73, 43.57], [-3.84, 1.07, 43.57], [-3.84, 4.39, 43.57], [-4.8, -0.59, 42.94], [-4.8, 2.73, 42.94], [-1.92, 4.39, 42.94], [-1.92, 1.07, 42.94], [-4.8, 2.73, 40.98], [-4.8, -0.6, 40.98], [-1.92, 1.07, 40.98], [-1.92, 4.39, 40.98], [-2.88, -0.59, 40.35], [-2.88, 2.73, 40.35], [-0.0, 4.39, 40.35], [-0.0, 1.07, 40.35], [-2.88, 2.73, 38.39], [-2.88, -0.6, 38.39], [-0.0, 1.07, 38.39], [-0.0, 4.39, 38.39], [-0.96, 6.05, 37.76], [-0.96, 2.73, 37.76], [-3.84, 1.07, 37.76], [-3.84, 4.39, 37.76], [-0.96, 2.73, 35.8], [-0.96, 6.05, 35.8], [-3.84, 4.39, 35.8], [-3.84, 1.07, 35.8], [-4.8, 2.73, 35.17], [-4.8, -0.59, 35.17], [-1.92, 1.07, 35.17], [-1.92, 4.39, 35.17], [-4.8, -0.6, 33.2], [-4.8, 2.73, 33.2], [-1.92, 4.39, 33.2], [-1.92, 1.07, 33.2], [-2.88, 2.73, 32.57], [-2.88, -0.59, 32.57], [-0.0, 1.07, 32.57], [-0.0, 4.39, 32.57], [-2.87, -0.58, 30.61], [-2.87, 2.71, 30.61], [-0.0, 4.39, 30.58], [-0.02, 1.07, 30.61], [-0.96, 2.73, 29.92], [-0.96, 6.05, 29.92], [-3.84, 4.39, 30.12], [-3.84, 1.07, 29.92], [-1.0, -0.53, 27.92], [-1.0, 2.66, 27.92], [-3.76, 1.07, 27.92], [-3.84, 4.39, 28.26], [-4.75, -0.67, 27.36], [-4.75, 2.82, 27.35], [-2.02, 4.39, 27.35], [-1.92, 1.07, 27.18], [-3.84, 4.4, 26.36]], "largest_force_eV_per_A": 0.077}, "notes_on_the_results": {"warnings": ["In the slab of BP, the elements' potentials have shifted from the bulk's by amounts that differ by 0.28 eV, and their mean places its edges.", "Alone, the slab of BP has states deep in its gap, as a face that isn't fully reconstructed does. Its bare levels, the dipole and the work may therefore be far from a real surface's, and so may the line-up where the crystals hardly bond.", "The joined cell has rearranged, moving an atom of B in BP by 2.1 Å, and another search could end elsewhere.", "Alone, the slab of BP has rearranged, moving an atom of B by 2.2 Å. Its bare levels are that slab's, and the work is measured against it."]}, "run_times": ["structure search with the learned potential PET-MAD and D3 (126 atoms): 731 s on 16 vCPUs (AMD EPYC).", "r²SCAN+rVV10 potentials and edges of a bulk crystal in our DFT code, 2 runs (2 to 3 atoms): 6 to 9 s each on 16 vCPUs (Intel Xeon).", "HSE06 band edges of a bulk crystal in our DFT code, 2 runs (2 to 3 atoms): 5 to 7 s each on 16 vCPUs (Intel Xeon).", "r²SCAN+rVV10 relaxation of a slab in our DFT code, 5 runs (54 to 126 atoms): 81 to 3,224 s each on 16 vCPUs (AMD EPYC, Intel Xeon).", "r²SCAN+rVV10 single point of a slab in our DFT code, 5 runs (54 to 126 atoms): 23 to 190 s each on 16 vCPUs (AMD EPYC, Intel Xeon)."]}